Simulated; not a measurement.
{"series": "Local modes of Be_Ga–Li_i(0) across hosts", "what_changes": "the host", "about": "These values are gathered from the members' own records, and the series may have further members that aren't given here. A pair of members is compared in the methods that have both. The methods disagree on it if two put it in opposite orders, each by more than any stated margin, and it's otherwise too close to tell if one is within that margin. Signs are counted likewise. A percentage is null where the mean size is within the margin. Agreement between methods doesn't show that they're right.", "quantities": [{"quantity": "the harmonic wavenumber of the highest local vibrational mode of the defect's light atoms and their neighbours, in cm⁻¹", "methods_and_checks": ["Plane-wave PAW DFT in VASP, by finite displacements, in cells of 64 to 224 sites. Each method relaxes the defect itself, on one fixed lattice. A mode counts as local only outside the host's phonon bands, so a defect with none may still vibrate faster than one whose mode lies in a gap between them. Another method's value is for the mode that is highest in r²SCAN, though it may not be that method's own highest. It's r²SCAN's value times their ratio, which may be from a smaller cell or fewer k-points. A small v is a vacancy. For modes of heavier atoms, r²SCAN passed a check against 45 measured lines in semiconductors, with none in an oxide. It found no mode for one. Its harmonic values of the rest were 2.0% off on average and 9% at worst, and its changes between defects in one host were 8% off, with the right sign in 269 of the 270 that were over 3%. HSE06 was about 2% off, and PBEsol and RPBE 3 to 4% too low."], "members": [{"member": "zinc-blende GaAs", "note": "In r²SCAN it lies 100% above the host's phonon bands. The light atom with the largest share is Be (89%), which is nearest to As at 2.24 Å and As at 2.35 Å. It's sensitive to the cell's size.", "r²SCAN": 572.0, "PBEsol": 566.0, "RPBE": 587.0}, {"member": "β-Ga₂O₃", "note": "In r²SCAN it lies 21% above the host's phonon bands. The light atom with the largest share is Be (71%), which is nearest to O at 1.55 Å and O at 1.55 Å.", "r²SCAN": 978.0, "HSE06": 983.0, "PBEsol": 972.0, "RPBE": 993.0}], "agreement": {"margin": 10.0, "all methods": {"on_each_member's_sign": {"agree": 2, "disagree": 0}, "on_each_pair's_order": {"agree": 1, "disagree": 0}}, "PBEsol against r²SCAN": {"on_each_member's_sign": {"agree": 2, "disagree": 0}, "on_each_pair's_order": {"agree": 1, "disagree": 0}, "mean_difference": -6.0, "mean_absolute_difference_as_percent_of_the_mean_size": 0.8, "mean_absolute_difference_in_changes_between_members_as_percent_of_their_mean_size": 0.0}, "RPBE against r²SCAN": {"on_each_member's_sign": {"agree": 2, "disagree": 0}, "on_each_pair's_order": {"agree": 1, "disagree": 0}, "mean_difference": 15.0, "mean_absolute_difference_as_percent_of_the_mean_size": 1.9, "mean_absolute_difference_in_changes_between_members_as_percent_of_their_mean_size": 0.0}}}]}